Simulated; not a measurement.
{"material": "I4₁/amd Mo₂N(101) on P6₃/mmc GaSe(0001)", "family": "metals on semiconductors and insulators", "design": {"substrate": "GaSe P6_3/mmc", "film": "Mo2N", "fit": 1}, "method": "One abrupt interface between two stoichiometric slabs in vacuum, at 0 K, with the film strained to the substrate. Indices are on the axes of each space group's standard setting. Each crystal was relaxed beforehand in r²SCAN+rVV10 in VASP. The learned potential PET-MAD ranked its faces and endings, and with D3 chose the arrangement, and but for magnetic metals and some other magnets set the film's thinning and inner displacements and each slab's far face, which DFT holds as they are. r²SCAN+rVV10 in our DFT code (PAW, 480 eV, dipole correction) relaxed up to 6 Å on each side of the interface, and the same atoms of each slab alone, for up to three pairs of endings. The values are those of the pair with the highest work of separation less the cost of its two cuts, which is the potential's less what the bare slabs gain in DFT. Band edges are those of the unstrained bulk crystals in HSE06, plus any spin–orbit shift from r²SCAN in VASP, lined up by the atoms' potentials in each slab's middle, and followed to the interface along any field there.", "check_against_measurements": {"summary": "The barriers were compared with published measurements on 249 pairs, whatever face was measured and with a pair's two barriers related by its measured gap, and were 0.45 eV off for electrons and 0.53 for holes (root mean square), with the largest misses on wide gaps. Their differences between two substrates under one metal beat predicting none, though for electrons only narrowly without the gaps of over 5 eV, but those between two metals on one substrate didn't: they were 0.44 eV off against 0.38, though 70% of those measured at 0.2 eV or more had the right sign. The works were compared with those of 62 pairs, mostly from liquid drops on ceramics or glass and then raised by 28% (the median by which the solid metals' calculated surface energies exceed their liquids' measured surface tensions), and were 0.76 J/m² too high on average, most of all on nitrides, SiC and diamond, and their differences were worse than predicting none (1.04 against 0.54 J/m²). The dipole is unchecked. Where two metals' barriers were calculated to differ by 0.65 eV or more, the measured difference was typically a third of that, so a ranking of metals is the calculation's, and may not hold in real contacts. The 25 electron barriers that were calculated at 0.6 eV or less, with 1.5 eV or more for holes, were 0.5 eV too low on average. About a fifth of the library was added after this comparison: most of its magnets, ordered alloys and semimetals, every crystal of over 24 atoms, and those with Pr, Nd or a noble gas. Eleven electron barriers with those metals, seven of them Cr's, were then 0.77 eV off, or 0.43 without Cr on BN, which was 2.2 eV too low. Three more were stopped unfinished.", "properties": {"electron barrier": {"bar": "missed, with an error in a change of substrate of 0.63 eV, against a bar of 0.40 and 1.31 for predicting no change", "least_change_taken_as_resolved": "0.65 eV"}, "hole barrier": {"bar": "missed, with an error in a change of substrate of 0.80 eV, against a bar of 0.40 and 1.71 for predicting no change", "least_change_taken_as_resolved": "0.8 eV"}}, "failed": {"a barrier's change between two metals on one substrate": "an error of 0.44 eV, against a bar of 0.40 and 0.38 for predicting no change", "work of separation": "an error in a change of 1.04 J/m², against a bar of 0.45 and 0.54 for predicting no change"}}, "known_limit": "Against measurements of liquid metals on crystals with a gap, this method's works of separation did worse than predicting no change. They are those of ideal, clean faces, and can be many times the measured ones, above all on diamond, SiC and nitrides.", "warnings": ["Nothing tests how far the two crystals would react in time, or whether this interface could be grown. Other faces, endings or oxygen contents can give very different values."], "caution": "Some of these results are doubtful; see the notes after them.", "substrate": {"formula": "GaSe", "space_group": "P6_3/mmc", "lattice_lengths_A": [3.757, 3.757, 16.024], "face": "(0001)", "cells_in_the_ending": 1, "outer_planes_before_relaxing": "Se, Ga at 1.2 Å", "on_the_relaxed_bare_face": "each element's outermost atom lies at a depth of 0.0 Å for Se and 1.2 Å for Ga", "hse06_gap_eV": 1.79, "r2scan_rvv10_gap_without_spin_orbit_coupling_eV": 1.41, "spin_orbit_coupling_included": true, "bare_ionisation_energy_eV": 5.44, "bare_electron_affinity_eV": 3.64}, "film": {"formula": "Mo2N", "space_group": "I4_1/amd", "lattice_lengths_A": [4.255, 4.255, 7.913], "face": "(101)", "cells_in_the_ending": 1, "outer_planes_before_relaxing": "Mo, Mo at 0.8 Å, MoN at 1.8 Å, MoN at 2.8 Å", "on_the_relaxed_bare_face": "each element's outermost atom lies at a depth of 0.0 Å for Mo and 0.4 Å for N", "note": "The lattice lengths are the unstrained crystal's, and the bare levels the strained film's.", "bare_work_function_eV": 4.04}, "fit": "4 cells of Mo₂N(101) on 6 of GaSe(0001), with [1-3-1] along [11-20], in 73.4 Å² and 168 atoms; the film is strained by +0.1% and −4.1% in the plane and +2.3% along its normal", "values": {"electron_barrier_eV": 1.48, "hole_barrier_eV": 0.31, "work_of_separation_J_per_m2": 1.42, "shortest_distance_across_A": 2.52, "interface_dipole_eV": -1.08}, "standard_errors": {}, "definitions": {"electron_barrier_eV": "The substrate's conduction edge less the Fermi level.", "hole_barrier_eV": "The Fermi level less the substrate's valence edge.", "work_of_separation_J_per_m2": "The energy to part the interface into two relaxed slabs, with the film still strained.", "shortest_distance_across_A": "The shortest distance between an atom of the substrate and one of the film.", "interface_dipole_eV": "How far joining raises the film's levels against the substrate's, from where a common vacuum level puts them."}, "search": ["the learned potential PET-MAD, with D3's dispersion, relaxed 48 placings of 3 pairs of endings, and has a work of separation of 1.65 J/m² for this one", "GaSe ends, before relaxing and in one cell of its face, in Se, Ga at 1.2 Å", "Mo₂N ends, before relaxing and in one cell of its face, in Mo, Mo at 0.8 Å, MoN at 1.8 Å, MoN at 2.8 Å"], "other_endings": ["in the same DFT with Mo₂N ending in MoN, Mo at 1.0 Å, Mo at 1.8 Å, MoN at 2.8 Å, which ranks 0.48 J/m² behind: electron barrier 0.42 eV, hole barrier 1.38 eV, dipole −0.13 eV and work of separation 0.57 J/m², with a bare work function of 3.93 eV for Mo₂N and N–Se nearest across (its joined cell's furthest atom, of Mo, moved 0.45 Å)", "in the same DFT with Mo₂N ending in MoN, MoN at 1.0 Å, Mo at 2.0 Å, Mo at 2.8 Å, which ranks 0.79 J/m² behind: electron barrier 0.45 eV, hole barrier 1.34 eV, dipole −0.10 eV and work of separation 0.60 J/m², with a bare work function of 3.99 eV for Mo₂N and Mo–Se nearest across (its joined cell's furthest atom, of Mo, moved 0.38 Å)"], "bonding": "shortest distance across 2.52 Å (Mo–Se, the film's atom first); contacts within 1.17 times their covalent radii and 0.7 Å of both atoms' shortest: Mo–Se 24.5 per nm² at 2.52–3.12 Å, Mo–Ga 1.4 per nm² at 2.92 Å", "structure": {"cell_A": [[-7.515, 0.0, 0.0], [1.879, -9.762, 0.0], [0.0, 0.0, 50.4]], "symbols": "Se Ga Ga Se Se Ga Ga Se Se Ga Ga Se Se Ga Ga Se Se Ga Ga Se Se Ga Ga Se Se Ga Ga Se Se Ga Ga Se Se Ga Ga Se Se Ga Ga Se Se Ga Ga Se Se Ga Ga Se Se Ga Ga Se Se Ga Ga Se Se Ga Ga Se Se Ga Ga Se Se Ga Ga Se Se Ga Ga Se Mo N N Mo Mo Mo Mo N N Mo Mo Mo Mo N N Mo Mo Mo Mo N N Mo Mo Mo Mo N N Mo Mo Mo Mo N N Mo Mo Mo Mo N N Mo Mo Mo Mo N N Mo Mo Mo Mo N N Mo Mo Mo Mo N N Mo Mo Mo Mo N N Mo Mo Mo Mo N N Mo Mo Mo Mo N N Mo Mo Mo Mo N N Mo Mo Mo Mo N N Mo Mo Mo Mo N N Mo Mo Mo", "substrate_atoms": 72, "positions_from_the_learned_potential_A": [[-3.76, -4.34, 6.69], [-1.88, -5.42, 7.85], [-1.88, -5.42, 10.29], [-3.76, -4.34, 11.45], [-1.88, -5.42, 14.71], [-3.76, -4.34, 15.87], [-3.76, -4.34, 18.3], [-1.88, -5.42, 19.46], [-3.76, -4.34, 22.72], [-1.87, -5.41, 23.91], [-0.86, -5.24, 26.18], [-3.69, -4.05, 27.95], [-5.64, -1.08, 6.69], [-3.76, -2.17, 7.85], [-3.76, -2.17, 10.29], [-5.64, -1.08, 11.45], [-3.76, -2.17, 14.71], [-5.64, -1.08, 15.87], [-5.64, -1.08, 18.3], [-3.76, -2.17, 19.46], [-5.64, -1.08, 22.72], [-3.76, -2.18, 23.88], [-3.89, -2.07, 26.37], [-5.88, -0.8, 27.06], [-0.0, -4.34, 6.69], [-5.64, -5.42, 7.85], [-5.64, -5.42, 10.29], [-0.0, -4.34, 11.45], [-5.64, -5.42, 14.71], [-0.0, -4.34, 15.87], [-0.0, -4.34, 18.3], [-5.64, -5.42, 19.46], [-0.0, -4.34, 22.72], [-5.63, -5.43, 24.04], [-5.79, -5.94, 26.61], [0.59, -3.52, 28.92], [-1.88, -1.08, 6.69], [-0.0, -2.17, 7.85], [0.0, -2.17, 10.29], [-1.88, -1.08, 11.45], [-0.0, -2.17, 14.71], [-1.88, -1.08, 15.87], [-1.88, -1.08, 18.3], [-0.0, -2.17, 19.46], [-1.88, -1.08, 22.72], [-0.0, -2.2, 23.89], [-0.22, -2.65, 26.34], [-1.89, -1.21, 27.64], [-1.88, -7.59, 6.69], [-0.0, -8.67, 7.85], [0.0, -8.68, 10.29], [-1.88, -7.59, 11.45], [-0.0, -8.68, 14.71], [-1.88, -7.59, 15.87], [-1.88, -7.59, 18.3], [-0.0, -8.68, 19.46], [-1.88, -7.59, 22.72], [-0.01, -8.7, 23.83], [0.18, -7.9, 26.1], [-2.04, -7.35, 27.24], [-5.64, -7.59, 6.69], [-3.76, -8.67, 7.85], [-3.76, -8.68, 10.29], [-5.64, -7.59, 11.45], [-3.76, -8.68, 14.71], [-5.64, -7.59, 15.87], [-5.64, -7.59, 18.3], [-3.76, -8.68, 19.46], [-5.64, -7.59, 22.72], [-3.75, -8.67, 23.83], [-4.25, -8.05, 26.11], [-5.83, -8.23, 28.92], [0.8, -7.05, 43.48], [-5.08, -5.82, 43.71], [-5.62, -8.56, 42.86], [-4.03, -7.27, 42.67], [-5.59, -5.08, 41.8], [1.26, -7.66, 40.93], [-0.37, -5.36, 40.03], [-6.14, -4.28, 39.84], [0.7, -6.9, 39.05], [-5.08, -5.8, 38.83], [-5.77, -8.38, 37.96], [0.15, -6.1, 37.12], [-4.77, -6.24, 36.24], [1.17, -7.55, 36.01], [-0.44, -5.28, 35.22], [-6.24, -4.16, 35.0], [0.62, -6.78, 34.17], [-4.32, -6.88, 33.35], [-5.8, -4.79, 32.37], [-0.04, -5.88, 32.26], [-4.81, -6.28, 31.26], [1.0, -7.45, 31.43], [-0.47, -5.37, 30.33], [-5.32, -5.48, 29.43], [-0.14, -2.17, 43.48], [-6.02, -0.94, 43.71], [-6.56, -3.68, 42.86], [-4.97, -2.39, 42.67], [-6.53, -0.2, 41.8], [0.32, -2.78, 40.93], [-1.3, -0.48, 40.03], [-5.2, -9.16, 39.84], [-0.24, -2.01, 39.05], [-6.02, -0.92, 38.83], [-6.71, -3.5, 37.96], [-0.79, -1.22, 37.12], [-5.71, -1.36, 36.24], [0.23, -2.67, 36.01], [-1.38, -0.4, 35.22], [-5.3, -9.04, 35.0], [-0.32, -1.91, 34.16], [-5.18, -2.1, 33.3], [-4.83, -9.72, 32.34], [-0.95, -0.97, 32.2], [-5.61, -1.48, 31.24], [0.13, -2.52, 31.43], [-1.22, -0.47, 30.21], [-6.15, -0.51, 29.55], [-2.49, -9.49, 43.48], [-0.86, -8.26, 43.71], [-3.27, -1.24, 42.86], [0.19, -9.71, 42.67], [-1.36, -7.52, 41.8], [-3.91, -0.34, 40.93], [-3.65, -7.8, 40.03], [-1.91, -6.72, 39.84], [-2.59, -9.34, 39.05], [-0.85, -8.24, 38.83], [-3.43, -1.06, 37.96], [-3.14, -8.54, 37.12], [-0.54, -8.68, 36.24], [-4.0, -0.23, 36.01], [-3.72, -7.72, 35.22], [-2.01, -6.6, 35.0], [-2.67, -9.26, 34.15], [-0.06, -9.36, 33.34], [-1.56, -7.26, 32.37], [-3.32, -8.33, 32.28], [-0.54, -8.79, 31.2], [-4.08, -0.15, 31.51], [-3.69, -7.83, 30.34], [-1.29, -7.64, 29.62], [-3.43, -4.61, 43.48], [-1.79, -3.38, 43.71], [-2.33, -6.12, 42.86], [-0.74, -4.83, 42.67], [-2.3, -2.64, 41.8], [-2.97, -5.22, 40.93], [-4.59, -2.92, 40.03], [-2.85, -1.84, 39.84], [-3.53, -4.45, 39.05], [-1.79, -3.36, 38.83], [-2.49, -5.94, 37.96], [-4.08, -3.66, 37.12], [-1.48, -3.8, 36.24], [-3.06, -5.11, 36.01], [-4.66, -2.84, 35.22], [-2.95, -1.72, 35.0], [-3.63, -4.37, 34.11], [-0.99, -4.42, 33.36], [-2.53, -2.31, 32.35], [-4.19, -3.53, 32.14], [-1.48, -3.83, 31.34], [-3.12, -5.11, 31.24], [-4.61, -3.0, 30.18], [-2.13, -2.91, 29.62]], "relaxed_positions_A": [[-3.76, -4.34, 6.69], [-1.88, -5.42, 7.85], [-1.88, -5.42, 10.29], [-3.76, -4.34, 11.45], [-1.88, -5.42, 14.71], [-3.76, -4.34, 15.87], [-3.76, -4.34, 18.3], [-1.88, -5.42, 19.46], [-3.76, -4.34, 22.72], [-1.86, -5.42, 23.91], [-0.8, -5.2, 26.15], [-3.85, -3.99, 28.04], [-5.64, -1.08, 6.69], [-3.76, -2.17, 7.85], [-3.76, -2.17, 10.29], [-5.64, -1.08, 11.45], [-3.76, -2.17, 14.71], [-5.64, -1.08, 15.87], [-5.64, -1.08, 18.3], [-3.76, -2.17, 19.46], [-5.64, -1.08, 22.72], [-3.76, -2.19, 23.88], [-3.99, -2.09, 26.37], [-5.97, -0.79, 27.09], [-0.0, -4.34, 6.69], [-5.64, -5.42, 7.85], [-5.64, -5.42, 10.29], [0.0, -4.34, 11.45], [-5.64, -5.42, 14.71], [0.0, -4.34, 15.87], [0.0, -4.34, 18.3], [-5.64, -5.42, 19.46], [0.0, -4.34, 22.72], [-5.63, -5.42, 24.05], [-5.79, -6.04, 26.62], [0.43, -3.55, 28.9], [-1.88, -1.08, 6.69], [-0.0, -2.17, 7.85], [0.0, -2.17, 10.29], [-1.88, -1.08, 11.45], [0.0, -2.17, 14.71], [-1.88, -1.08, 15.87], [-1.88, -1.08, 18.3], [0.0, -2.17, 19.46], [-1.88, -1.08, 22.72], [-0.01, -2.19, 23.88], [-0.35, -2.61, 26.3], [-1.99, -1.17, 27.6], [-1.88, -7.59, 6.69], [-0.0, -8.67, 7.85], [0.0, -8.68, 10.29], [-1.88, -7.59, 11.45], [0.0, -8.68, 14.71], [-1.88, -7.59, 15.87], [-1.88, -7.59, 18.3], [0.0, -8.68, 19.46], [-1.88, -7.59, 22.72], [-0.0, -8.71, 23.83], [0.09, -7.91, 26.11], [-2.08, -7.32, 27.24], [-5.64, -7.59, 6.69], [-3.76, -8.67, 7.85], [-3.76, -8.68, 10.29], [-5.64, -7.59, 11.45], [-3.76, -8.68, 14.71], [-5.64, -7.59, 15.87], [-5.64, -7.59, 18.3], [-3.76, -8.68, 19.46], [-5.64, -7.59, 22.72], [-3.75, -8.66, 23.82], [-4.23, -8.08, 26.13], [-5.99, -8.18, 28.91], [0.71, -7.1, 43.51], [-5.18, -5.88, 43.75], [-5.71, -8.61, 42.9], [-4.13, -7.32, 42.7], [-5.68, -5.13, 41.83], [1.17, -7.71, 40.96], [-0.46, -5.41, 40.07], [-6.23, -4.33, 39.88], [0.6, -6.95, 39.08], [-5.17, -5.85, 38.86], [-5.87, -8.43, 37.99], [0.05, -6.16, 37.15], [-4.86, -6.29, 36.28], [1.07, -7.6, 36.04], [-0.53, -5.33, 35.26], [-6.33, -4.21, 35.03], [0.54, -6.82, 34.2], [-4.43, -6.91, 33.38], [-5.97, -4.73, 32.39], [-0.12, -5.93, 32.33], [-4.93, -6.24, 31.36], [0.92, -7.5, 31.45], [-0.59, -5.37, 30.42], [-5.49, -5.52, 29.48], [-0.23, -2.22, 43.51], [-6.12, -0.99, 43.75], [-6.65, -3.73, 42.9], [-5.07, -2.44, 42.7], [-6.62, -0.25, 41.83], [0.23, -2.83, 40.96], [-1.4, -0.53, 40.07], [-5.29, -9.21, 39.88], [-0.34, -2.07, 39.08], [-6.11, -0.97, 38.86], [-6.81, -3.55, 37.99], [-0.89, -1.27, 37.15], [-5.8, -1.41, 36.28], [0.13, -2.72, 36.04], [-1.47, -0.45, 35.26], [-5.39, -9.09, 35.03], [-0.41, -1.97, 34.18], [-5.25, -2.16, 33.31], [-5.0, -9.69, 32.42], [-1.04, -1.03, 32.16], [-5.77, -1.44, 31.32], [0.05, -2.6, 31.4], [-1.32, -0.48, 30.17], [-6.26, -0.49, 29.6], [-2.58, -9.55, 43.51], [-0.95, -8.32, 43.75], [-3.36, -1.29, 42.9], [0.1, -9.76, 42.7], [-1.45, -7.58, 41.83], [-4.0, -0.39, 40.96], [-3.75, -7.85, 40.07], [-2.01, -6.77, 39.88], [-2.68, -9.39, 39.08], [-0.95, -8.29, 38.86], [-3.52, -1.11, 37.99], [-3.24, -8.6, 37.15], [-0.64, -8.73, 36.28], [-4.09, -0.28, 36.04], [-3.82, -7.77, 35.26], [-2.11, -6.65, 35.03], [-2.77, -9.3, 34.18], [-0.14, -9.41, 33.36], [-1.66, -7.31, 32.38], [-3.41, -8.38, 32.32], [-0.62, -8.81, 31.18], [-4.16, -0.16, 31.47], [-3.82, -7.81, 30.39], [-1.45, -7.62, 29.66], [-3.52, -4.66, 43.51], [-1.89, -3.43, 43.75], [-2.42, -6.17, 42.9], [-0.84, -4.88, 42.7], [-2.39, -2.69, 41.83], [-3.06, -5.27, 40.96], [-4.69, -2.97, 40.07], [-2.95, -1.89, 39.88], [-3.62, -4.51, 39.08], [-1.89, -3.41, 38.86], [-2.58, -5.99, 37.99], [-4.18, -3.71, 37.15], [-1.58, -3.85, 36.28], [-3.15, -5.16, 36.04], [-4.76, -2.89, 35.26], [-3.05, -1.77, 35.03], [-3.73, -4.37, 34.12], [-1.11, -4.44, 33.39], [-2.66, -2.28, 32.36], [-4.22, -3.63, 32.15], [-1.64, -3.84, 31.41], [-3.19, -5.18, 31.11], [-4.76, -2.93, 30.27], [-2.18, -2.95, 29.63]], "largest_force_eV_per_A": 0.055}, "notes_on_the_results": {"warnings": ["The joined cell has rearranged, moving an atom of Se in GaSe by 1.7 Å, and another search could end elsewhere.", "The crystals have begun to react or mix, and the values include that. These atoms have lost at least half of their shortest bonds to their own crystal, and are bonded to the other: 1 Se of GaSe (from Ga to Mo).", "Alone, the slab of Mo₂N has rearranged, moving an atom of N by 1.5 Å. Its bare levels are that slab's, and the work is measured against it."]}, "run_times": ["structure search with the learned potential PET-MAD and D3 (168 atoms): 376 s on 16 vCPUs (AMD EPYC).", "r²SCAN+rVV10 potentials and edges of a bulk crystal in our DFT code (8 atoms): 7 s on 16 vCPUs (Intel Xeon).", "HSE06 band edges of a bulk crystal in our DFT code (8 atoms): 7 s on 16 vCPUs (AMD EPYC).", "r²SCAN+rVV10 relaxation of a slab in our DFT code, 7 runs (72 to 168 atoms): 60 to 1,413 s each on 16 vCPUs (AMD EPYC, Intel Xeon).", "r²SCAN+rVV10 single point of a slab in our DFT code, 3 runs (168 atoms): 236 to 397 s each on 60 vCPUs (Intel Xeon).", "r²SCAN+rVV10 single point of a slab in our DFT code, 4 runs (72 to 96 atoms): 93 to 191 s each on 16 vCPUs (Intel Xeon)."]}